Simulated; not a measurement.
{"formula": "Rb3ScBi2", "space_group": "Ibam", "property": "band gap", "method": {"name": "HSE06, without phonons or spin–orbit coupling, but for the values that name the coupling", "program": "dft", "known_error": "In our tests on 56 compounds of Tl, Pb or Bi, HSE06 without spin–orbit coupling missed the measured gap by 0.5 eV on average, and was usually too wide."}, "notes": ["The change that spin–orbit coupling makes to the gap is from HSE06 made self-consistent with it.", "In our tests on 16 gaps under 4 eV, HSE06 with the coupling was 0.2 eV narrower than measured on average, and it can be 1 eV narrower in an ionic crystal."], "values": {"band_gap_eV": 0.91, "gap_type": "direct", "valence_top_at": "Γ", "conduction_bottom_at": "Γ", "least_direct_gap_eV": 0.91, "band_gap_with_spin_orbit_eV": 0.73, "least_direct_gap_with_spin_orbit_eV": 0.73}, "structure": {"cell": {"a": 8.775, "b": 16.342, "c": 7.477}, "sites": [["Rb", "4a", 0, 0, 0.25], ["Rb", "8j", 0.2122, 0.3183, 0], ["Sc", "4b", 0.5, 0, 0.25], ["Bi", "8j", 0.1875, 0.5968, 0]], "relaxed_in": "r²SCAN+rVV10", "starting_structure": "a guess, made by putting other elements into another crystal's structure, and relaxing or resizing it with learned potentials"}, "ground_state": {"method": "r²SCAN+rVV10", "program": "dft", "energy_above_hull_meV_per_atom": 0, "band_gap_eV": 0.75, "band_gap_with_spin_orbit_eV": 0.59, "magnetic_order": "none"}, "notes_on_the_results": {"notes": ["The coupling changes the ground state's gap by at most a third, and on average narrows its direct gaps by under a third of the least one, so the bands are taken not to be inverted by it."]}, "run_times": {"this_property": ["HSE06 single point with band energies, 2 runs (12 atoms, 32 k-points, bands at 2 k-points): 29 to 32 s each on 32 vCPUs (Intel Xeon).", "HSE06 single point with band energies (12 atoms, 9 k-points, bands at 3 k-points): 20 s on 16 vCPUs (Intel Xeon).", "HSE06+SOC single point (12 atoms, 32 k-points): 2.0 min on 32 vCPUs (Intel Xeon).", "Together these used 1.7 vCPU-hours."]}}